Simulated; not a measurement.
{"formula": "LaPdGeSi", "space_group": "Cmcm", "property": "plasma frequency and Fermi velocity", "method": {"name": "r²SCAN", "program": "The DFT code and BoltzTraP2 26.3.1", "known_error": "In our tests on 28 metals, its plasma frequencies missed the measured ones by 13% in the median and were mostly too high, most of all in the magnets Fe and FeSn, at 1.7 and 2.6 times the measured."}, "notes": ["BoltzTraP2 interpolated the bands from 2567 irreducible k-points. The sums over the Fermi surface are at 300 K, without spin–orbit coupling. The plasma frequency is Drude's, unscreened. All electrons are taken to have one mean free path λ, which isn't calculated. Correlations that make electrons heavier are left out."], "values": {"plasma_frequency_eV": 4.33, "rms_fermi_velocity_1e5_m_per_s": 6.22, "resistivity_times_mean_free_path_1e-16_ohm_m2": 17.5, "lowest_plasma_frequency_eV": 3.26, "highest_plasma_frequency_eV": 4.89, "resistivity_times_mean_free_path_along_best_axis_1e-16_ohm_m2": 14.7, "resistivity_times_mean_free_path_along_worst_axis_1e-16_ohm_m2": 28.2}, "structure": {"cell": {"a": 4.342, "b": 17.382, "c": 4.314}, "sites": [["La", "4c", 0, 0.1079, 0.25], ["Pd", "4c", 0, 0.3157, 0.25], ["Ge", "4c", 0, 0.4609, 0.25], ["Si", "4c", 0, 0.7497, 0.25]], "relaxed_in": "r²SCAN", "starting_structure": "a guess, made by putting other elements into another crystal's structure, and relaxing or resizing it with learned potentials"}, "ground_state": {"method": "r²SCAN", "program": "dft", "energy_above_hull_meV_per_atom": 0, "magnetic_order": "none"}, "notes_on_the_results": {"notes": ["The plasma frequency is 4.89 eV along a, 4.66 along c and 3.26 along b, with a root mean square of 4.33. On their own k-mesh, these sums have 0.38 states per eV and atom at the Fermi level.", "The resistivity times λ is 14.7 × 10⁻¹⁶ Ω m² along a, 14.7 along c and 28.2 along b, with a harmonic mean of 17.5.", "The remaining notes are on the crystal's structure and ground state.", "The crystal's relaxation began in space group P2_1/m with 8 atoms in the primitive cell, and ended within 0.03 Å of the higher symmetry of space group Cmcm."]}, "run_times": {"this_property": ["r²SCAN single point with band energies, 8 runs (8 atoms, 270 k-points): from 12 s (bands at 320 k-points) to 28 s (bands at 954 k-points) on 16 vCPUs (AMD EPYC), summing to 2.6 min.", "BoltzTraP2, band interpolation and Boltzmann transport, 4 runs (8 atoms, 5 bands): from 4 s (148 irreducible k-points) to 26 s (2,567 irreducible k-points) on 4 vCPUs (AMD EPYC), summing to 41 s.", "Together these used 45 vCPU-minutes."]}}